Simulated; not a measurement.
{"property": "nucleation of a metal on a surface: a small cluster, flat against heaped", "metal": "In", "atoms": 4, "substrate": "bare TiN(111), ending in Ti", "series": ["In clusters on bare TiN(111), ending in Ti, by the number of atoms", "Clusters of 4 atoms on bare TiN(111), ending in Ti, by the metal", "Clusters of 4 In atoms, by the substrate"], "slab": "The slab was cut from the bulk crystal, with 7 atomic layers, of which 4 are Ti. The lowest 3 are held at the bulk's places. A held layer of O covers its back. Its cell has 96 atoms. This slab's lowest state is magnetic in r²SCAN+rVV10, and more weakly so in RPBE, which wasn't checked against a measurement.", "method": "Plane-wave PAW DFT, with a dipole correction, a 3×3 k-mesh and 0.15 eV of Gaussian smearing, from which the energies are extrapolated to none. PBEsol (cutoff 510 eV) chose the structures. r²SCAN+rVV10 (570 eV) and RPBE (510 eV) relaxed those again wherever they give a value, with no wider search. All are on r²SCAN+rVV10's lattice. In the DFT code each final energy had a search for lower electronic states with collinear spins, which doesn't try every magnetic order. There is no spin–orbit, zero-point or thermal term, and no vibrations were calculated. The free atom is in each method's lowest state, which needn't be the real atom's.", "search": "The learned potentials PET-MAD-S v1.6.0 and PET-OMat-S v1.0.0 (with D3) and a third one relaxed 450 random, grown and altered starts, and any that split or came within 4.3 Å of its periodic image was dropped. PBEsol at 450 eV on a 2×2 k-mesh shifted off Γ began to relax 18 of their low structures, and went on with 8, of which 4 had the full settings. A potential also chose some of the relaxations' steps, but every structure here ends on DFT's own forces (at most 0.06 eV/Å, or 0.08 in the other relaxed methods).", "definitions": "A cluster is heaped if an atom sits on top of others, or stands over 1.2 Å above one and clearly further from the slab, so an upright one counts. Any other is called flat, and can be tilted, puckered or even three-dimensional. Either may be a saddle. One under which a bond of the slab has parted counts apart, as reacted. Reactions, alloying and defects weren't searched for. But for their difference, the energies are of the lower of flat and heaped, and a positive binding is a gain.", "known_errors": "This method missed our own marks against measurements. In r²SCAN+rVV10, dimers' binding on metals had a median error of 47% (0.09 eV; always guessing the measured median gives 34%), too strong in 6 of 14, with the right sign in 10 of 11 changes over 0.1 eV. Lone atoms' binding, nearly all on metals, had a median error of 26% (0.53 eV; always guessing the measured median gives 15%), too strong in 21 of 26, with the right sign in 48 of 62 changes over 0.1 eV. Whether the flat cluster of six is the lower gave the observed wetting in 50 of 59 pairs, and wrongly said 'wets' in 9 and 'does not wet' in 0, while guessing that metals alone are wetted gets 50. No nitride, silica or passivated face was among these. A search of twice the effort from another seed, on 25 random pairs of this sort, ended over 0.1 eV lower for 8 of 129 structures and as much higher for 1 (by at most 1.2 eV, or 11% of that one's binding against free atoms). It found 6 forms that the first hadn't, and missed 3. With a denser mesh (and a metal one layer thicker) or a wider sheet, the binding per atom of 12 clusters of four against free atoms moved by at most 0.09 eV (2%). Heaped less flat moved by at most 0.11 eV (10% of its mean size), but for one case whose new search missed the lowest heap, by 2.0 eV.", "doubts": ["Some of these results are doubtful; see the notes after them."], "energies_eV": {"heaped less flat, for the whole cluster (positive if flat is lower)": {"PBEsol": 1.01, "r²SCAN+rVV10": 1.04, "RPBE": 0.86}, "binding per atom, against lone adatoms": {"PBEsol": 0.31, "r²SCAN+rVV10": 0.28, "RPBE": 0.21}, "binding of the last atom, against a lone adatom": {"PBEsol": 0.43, "r²SCAN+rVV10": 0.52, "RPBE": 0.4}, "binding per atom, against free atoms": {"PBEsol": 3.58, "r²SCAN+rVV10": 3.55, "RPBE": 2.77}, "binding against two clusters, of 2 and 2 atoms": {"PBEsol": 0.64, "r²SCAN+rVV10": 0.73, "RPBE": 0.5}}, "agreement_on_the_sign": {"heaped less flat, for the whole cluster (positive if flat is lower)": "all 3 methods agree", "binding per atom, against lone adatoms": "all 3 methods agree"}, "structures_in_PBEsol": {"surface_cell_ang": [[10.35, 0.0], [-5.17, 8.96]], "flat": {"shape": "a line", "raised_atoms": 0, "distances_between_neighbours_ang": [2.94, 2.97, 2.97], "each_atom's_nearest_in_the_slab_ang": ["Ti 2.79, Ti 2.80", "Ti 2.83, Ti 2.84", "Ti 2.82, Ti 2.85", "Ti 2.80, Ti 2.86, Ti 3.00"], "heights_over_the_clean_slab's_highest_atom_but_H_ang": [2.31, 2.37, 2.38, 2.3], "largest_move_of_a_slab_atom_but_H_ang": 0.05, "bader_charge_e": -1.58, "atoms'_Hirshfeld_moments_muB": [0.0, 0.0, 0.0, 0.0], "moment_of_the_cell_muB": 1.0, "work_function_eV": 4.42, "binding_within_the_cluster_lifted_off_and_frozen_eV": 4.56, "binding_of_that_frozen_cluster_to_the_slab_eV": 9.77, "distance_to_its_periodic_image_ang": 4.8, "atoms_from_its_middle_ang": ["In -3.87 -2.16 -0.03", "In -1.34 -0.60 0.03", "In 1.22 0.85 0.04", "In 3.99 1.91 -0.04"], "nearest_slab_atoms_ang": ["Ti -5.29 -2.71 -2.37", "Ti -2.69 -1.21 -2.38", "Ti 2.44 1.76 -2.37", "Ti -0.13 0.28 -2.37", "Ti 5.04 3.24 -2.34", "Ti 5.05 0.23 -2.30", "Ti -2.69 -4.22 -2.29", "Ti 2.45 -1.20 -2.31", "Ti -0.13 -2.70 -2.31"]}, "heaped": {"shape": "three-dimensional", "raised_atoms": 1, "distances_between_neighbours_ang": [2.78, 2.78, 2.78], "each_atom's_nearest_in_the_slab_ang": ["Ti 2.64", "Ti 2.64", "Ti 2.64", "Ti 4.03"], "heights_over_the_clean_slab's_highest_atom_but_H_ang": [2.32, 2.32, 2.32, 3.7], "largest_move_of_a_slab_atom_but_H_ang": 0.1, "bader_charge_e": -1.31, "atoms'_Hirshfeld_moments_muB": [0.0, 0.0, 0.0, 0.0], "moment_of_the_cell_muB": 1.3, "work_function_eV": 4.31, "binding_within_the_cluster_lifted_off_and_frozen_eV": 4.9, "binding_of_that_frozen_cluster_to_the_slab_eV": 8.42, "distance_to_its_periodic_image_ang": 7.0, "atoms_from_its_middle_ang": ["In 1.20 2.10 -0.35", "In -2.40 0.00 -0.35", "In 1.19 -2.10 -0.34", "In 0.01 0.00 1.04"], "nearest_slab_atoms_ang": ["Ti 1.74 3.01 -2.76", "Ti 1.74 -3.01 -2.76", "Ti -3.47 0.00 -2.76", "Ti -0.86 -1.49 -2.61", "Ti -0.86 1.48 -2.61", "Ti 1.71 0.00 -2.61"]}}, "lone_adatom": {"binding_against_the_free_atom_eV": {"PBEsol": 3.28, "r²SCAN+rVV10": 3.27, "RPBE": 2.55}, "in_PBEsol": {"each_atom's_nearest_in_the_slab_ang": ["Ti 2.82, Ti 2.83, Ti 2.83"], "heights_over_the_clean_slab's_highest_atom_but_H_ang": [2.22], "largest_move_of_a_slab_atom_but_H_ang": 0.03, "bader_charge_e": -0.44, "atoms'_Hirshfeld_moments_muB": [0.0], "moment_of_the_cell_muB": 5.5, "work_function_eV": 4.44}}, "free_atom's_unpaired_electrons": {"PBEsol": 1.0, "r²SCAN+rVV10": 1.0, "RPBE": 1.0}, "clean_slab_in_PBEsol": {"work_function_eV": 4.6}, "other_runs": "Those of the lone adatom, the clean slab and the other references are in this pair's record of two atoms, and each smaller cluster's in its own.", "notes_on_the_results": {"doubts": ["Under the flat cluster, the slab's own moment changed by -6 μB in PBEsol.", "With 4 In a learned potential gave a lower structure that came too near its periodic image, such as an endless chain, so a larger cell may hold a lower and longer shape.", "The program questioned the state or energy of the lone adatom in RPBE (unconfirmed_state).", "The clean slab is magnetic in PBEsol, r²SCAN+rVV10 and RPBE, which may be an artefact, and the energies there include whatever of that magnetism the metal quenches."]}, "run_times": ["relaxations with a learned potential, and not DFT, 5 runs (100 atoms): 1 to 9 s each on one shared H100.", "search for a cluster's structures on the learned potential PET-MAD-S v1.6.0 (100 atoms): 385 s on 8 vCPUs (AMD EPYC).", "search for a cluster's structures on the learned potential PET-OMat-S v1.0.0 (100 atoms): 481 s on 8 vCPUs (AMD EPYC).", "PBEsol points of a first look at a cluster, in the DFT code, 6 runs (100 atoms): 124 to 246 s each on 16 vCPUs (AMD EPYC, Intel Xeon).", "PBEsol points of a first look at a cluster (first steps chosen on PET-MAD-S v1.6.0, corrected to them), in the DFT code, 5 runs (100 atoms): 209 to 620 s each on 16 vCPUs (AMD EPYC 9755, Intel Xeon, Intel Xeon 6975P-C).", "PBEsol points of a first look at a cluster (first steps chosen on PET-OMat-S v1.0.0, corrected to them), in the DFT code, 7 runs (100 atoms): 144 to 453 s each on 16 vCPUs (AMD EPYC, AMD EPYC 9R45, Intel Xeon).", "PBEsol points that relax a cluster, in the DFT code, 2 runs (100 atoms): 67 to 70 s each on 16 vCPUs (AMD EPYC).", "PBEsol points that relax a cluster (first steps chosen on PET-MAD-S v1.6.0, corrected to them), in the DFT code, 2 runs (100 atoms): 192 to 292 s each on 16 vCPUs (AMD EPYC).", "PBEsol points that relax a cluster (first steps chosen on PET-OMat-S v1.0.0, corrected to them), in the DFT code (100 atoms): 652 s on 16 vCPUs (Intel Xeon).", "PBEsol points that relax a cluster, with the search for lower states (first steps chosen on PET-OMat-S v1.0.0, corrected to them), in the DFT code (100 atoms): 1,076 s on 32 vCPUs (AMD EPYC 9755).", "PBEsol points that relax a cluster, with the search for lower states, in the DFT code, 2 runs (100 atoms): 617 to 1,329 s each on 32 vCPUs (AMD EPYC, AMD EPYC 9755).", "PBEsol points that relax a cluster, with the search for lower states (first steps chosen on PET-MAD-S v1.6.0, corrected to them), in the DFT code (100 atoms): 516 s on 32 vCPUs (Intel Xeon).", "r²SCAN+rVV10 points that relax a cluster, with the search for lower states (first steps chosen on PET-OMat-S v1.0.0, corrected to them), in the DFT code (100 atoms): 918 s on 32 vCPUs (AMD EPYC).", "RPBE points that relax a cluster, with the search for lower states (first steps chosen on PET-OMat-S v1.0.0, corrected to them), in the DFT code (100 atoms): 692 s on 32 vCPUs (AMD EPYC 9755).", "PBEsol single points of a cluster lifted off its slab, with the search for lower states, in the DFT code, 2 runs (4 atoms): 41 to 51 s each on 8 vCPUs (AMD EPYC 9755).", "r²SCAN+rVV10 points that relax a cluster, with the search for lower states (first steps chosen on PET-MAD-S v1.6.0, corrected to them), in the DFT code (100 atoms): 1,781 s on 32 vCPUs (Intel Xeon).", "RPBE points that relax a cluster, with the search for lower states (first steps chosen on PET-MAD-S v1.6.0, corrected to them), in the DFT code (100 atoms): 878 s on 32 vCPUs (Intel Xeon)."]}